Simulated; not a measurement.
{"formula": "InRuI6", "space_group": "C2", "property": "magnetic ordering temperature, exchange couplings and magnons", "method": {"name": "r²SCAN+rVV10 fit to collinear orders' energies, with a classical Monte Carlo", "program": "The DFT code and UppASD 6.0.2", "known_error": "On insulators in our tests, it came within a quarter of the measured ordering temperature for 8 of 17, and was mostly too high."}, "notes": ["These values belong to the calculated collinear order, which may well not be the real one, and another order would have others.", "The couplings are from the energies of collinear orders, with the relaxed crystal held. 16 runs were made, in cells of up to 32 atoms. The k-meshes have 18 to 40 points. The order's distortion, which is averaged out of the structure, is left out of these runs too. It lowers the calculated order, so the model can understate that order's stability and its ordering temperature.", "The Curie–Weiss temperature is much rougher than an ordering temperature, and can have the wrong sign where couplings compete.", "With the same couplings, quantum spins S would have mean-field and Curie–Weiss temperatures (S + 1)/S times as large as these classical ones.", "The values leave out spin–orbit coupling.", "The remaining notes are on the crystal's structure and ground state.", "The ground state's two gaps alone don't show whether spin–orbit coupling has inverted the bands.", "Without a U, the gap in r²SCAN+rVV10 of a compound with moments on an open d shell can be several times too narrow.", "The magnetic orders were compared without spin–orbit coupling, which is strong on Ru, and can change which is lowest.", "r²SCAN+rVV10 can choose the wrong magnetic order, or give one to a crystal that really has none."], "caution": "Some of these results are doubtful; see the notes after them.", "structure": {"cell": {"a": 7.084, "b": 12.358, "c": 6.996, "beta": 108.96}, "sites": [["In", "2a", 0, 0, 0], ["Ru", "2a", 0, 0.6706, 0], ["I", "4c", 0.2257, 0.8231, 0.2438], ["I", "4c", 0.2337, 0.6673, 0.764], ["I", "4c", 0.2333, 0.5154, 0.2403]], "relaxed_in": "r²SCAN+rVV10", "starting_structure": "a guess, made by putting other elements into another crystal's structure, and relaxing or resizing it with learned potentials"}, "values": {"curie_temperature_K": null}, "ground_state": {"method": "r²SCAN+rVV10", "program": "dft", "energy_above_hull_meV_per_atom": 2, "magnetic_order": "ferromagnetic", "kind_of_order_is_decided_in_this_method": false}, "notes_on_the_results": {"notes": ["The fit is too poor for any of the figures below to be given as a value. Such a misfit comes from couplings of more than two spins, from orbitals that are filled differently in different orders, or from longer couplings than could be fitted.", "They are fitted to E = −Σ J e·e over pairs of unit vectors, so a positive J favours parallel spins. There are 5 couplings, out to 9.1 Å, which take in those of longer bonds. Of the couplings, 4 are too small to tell from none, and taken as none. The fit misses the energies by 4.5 meV per spin, where those energies span 10 meV per spin. The spins are Ru 1.0 μB, by the orders' net moments.", "The chief couplings in meV, each with the first atom's number of such neighbours: Ru–Ru −1.60 (2 at 8.18 Å).", "All of one atom's couplings add up to: Ru −3.20 meV.", "Cooled in UppASD, the model ends in a spiral or canted state, 3.2 meV per spin below this order. In that state the Ru–Ru pairs at 8.18 Å that are parallel in this order have a mean cosine of −1.00. The gain is under twice what the fit misses its own energies by, so it doesn't show which state is really lower.", "In a classical Monte Carlo (UppASD) it is disordered even at a twenty-fifth of the 12 K of mean field, so no ordering temperature or magnons are given. Its couplings of over a twentieth of the strongest join the spins only into chains. The Curie–Weiss temperature is −12 K for these classical spins.", "The remaining notes are on the crystal's structure and ground state.", "The magnetic order is undecided, since an order that lay near or below parallel spins in rougher runs has no final run on this structure.", "A distortion to a lower symmetry strains the crystal by up to 0.8% and shifts atoms by up to 0.05 Å, which is averaged out in the structure that is given."]}, "run_times": {"this_property": ["r²SCAN+rVV10 single point, 16 runs (spin-polarised): from 24 s (16 atoms, 36 k-points) to 85 s (32 atoms, 18 k-points) on 16 vCPUs, summing to 13 min.", "UppASD, classical Heisenberg Monte Carlo temperature scan with the model's ground state (2 spins and 2 couplings per cell, supercells of some thousands of spins): 14 s on 16 vCPUs (Intel Xeon).", "Together these used 3.6 vCPU-hours."]}}